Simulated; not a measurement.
{"material": "P-3m1 Ba₅Ta₄O₁₅(0001) on P6₃/mmc ScAl₃C₃(0001)", "family": "junctions of semiconductors and insulators", "design": {"substrate": "ScAl3C3", "film": "Ba5Ta4O15", "fit": 1}, "method": "One abrupt interface between two stoichiometric slabs in vacuum, at 0 K, with the film strained to the substrate. Indices are on the axes of each space group's standard setting. Each crystal was relaxed beforehand in r²SCAN+rVV10 in VASP. The learned potential PET-MAD ranked its faces and endings, and with D3 chose the arrangement, and but for magnetic metals and some other magnets set the film's thinning and inner displacements and each slab's far face, which DFT holds as they are. r²SCAN+rVV10 in our DFT code (PAW, 480 eV, dipole correction) relaxed up to 6 Å on each side of the interface, and the same atoms of each slab alone, for up to three pairs of endings. The values are those of the pair with the highest work of separation less the cost of its two cuts, which is the potential's less what the bare slabs gain in DFT. Band edges are those of the unstrained bulk crystals in HSE06, plus any spin–orbit shift from r²SCAN in VASP, lined up by the atoms' potentials in each slab's middle, and followed to the interface along any field there.", "check_against_measurements": {"summary": "The valence offsets were compared with published measurements on 103 pairs, whatever face was measured, and the conduction offsets on 40, many of them derived from measured gaps. They were 0.91 and 0.93 eV off (root mean square). Half of the valence offsets were within 0.38 eV, but 19 missed by over 1 eV, and the worst by 3.9 eV. Sorted afterwards, those with a face that is said to be made neutral by a partly filled plane, or with a warning of a field, did no better than predicting no change, and those with a gap of over 6 eV were about 1.2 eV off. The work and the dipole are unchecked. About a fifth of the library was added after this comparison: most of its magnets, ordered alloys and semimetals, every crystal of over 24 atoms, and those with Pr, Nd or a noble gas.", "properties": {"valence offset": {"bar": "missed, with a mean error in a change of 0.92 eV, against a bar of 0.35 and 1.76 for predicting no change", "least_change_taken_as_resolved": "0.95 eV"}, "conduction offset": {"bar": "missed, with a mean error in a change of 0.70 eV, against a bar of 0.35 and 1.42 for predicting no change", "least_change_taken_as_resolved": "0.95 eV"}}}, "warnings": ["Nothing tests how far the two crystals would react in time, or whether this interface could be grown. Other faces, endings or oxygen contents can give very different values."], "caution": "Some of these results are doubtful; see the notes after them.", "substrate": {"formula": "ScAl3C3", "space_group": "P6_3/mmc", "lattice_lengths_A": [3.342, 3.342, 16.691], "face": "(0001)", "cells_in_the_ending": 2, "outer_planes_before_relaxing": "Sc, C₂ at 1.5 Å, Al₂ at 2.2 Å", "on_the_relaxed_bare_face": "each element's outermost atom lies at a depth of 0.0 Å for Sc, 1.0 Å for C and 1.7 Å for Al", "hse06_gap_eV": 0.73, "r2scan_rvv10_gap_without_spin_orbit_coupling_eV": 0.26, "spin_orbit_coupling_included": false, "bare_ionisation_energy_eV": 2.16, "bare_electron_affinity_eV": 1.43}, "film": {"formula": "Ba5Ta4O15", "space_group": "P-3m1", "lattice_lengths_A": [5.779, 5.779, 11.782], "face": "(0001)", "cells_in_the_ending": 1, "outer_planes_before_relaxing": "Ba, O₃ at 0.5 Å, Ta at 1.4 Å, BaO₃ at 2.8 Å", "on_the_relaxed_bare_face": "each element's outermost atom lies at a depth of 0.0 Å for Ba, 0.3 Å for O and 1.2 Å for Ta", "note": "The lattice lengths are the unstrained crystal's, and the bare levels the strained film's.", "hse06_gap_eV": 4.35, "r2scan_rvv10_gap_without_spin_orbit_coupling_eV": 3.53, "spin_orbit_coupling_included": true, "bare_ionisation_energy_eV": 5.81, "bare_electron_affinity_eV": 1.47}, "fit": "2 cells of Ba₅Ta₄O₁₅(0001) on 6 of ScAl₃C₃(0001), with [11-20] along [01-10], in 58.1 Å² and 222 atoms; the film is strained by +0.2% and +0.2% in the plane and +0.1% along its normal", "values": {"valence_offset_eV": -4.01, "conduction_offset_eV": -0.39, "work_of_separation_J_per_m2": 1.72, "shortest_distance_across_A": 2.08, "interface_dipole_eV": -0.35, "alignment": "staggered (type II), with the lower conduction edge in Ba₅Ta₄O₁₅ and the higher valence edge in ScAl₃C₃"}, "standard_errors": {"valence_offset_eV": 0.2, "conduction_offset_eV": 0.2, "interface_dipole_eV": 0.2}, "definitions": {"valence_offset_eV": "The film's valence edge less the substrate's.", "conduction_offset_eV": "The film's conduction edge less the substrate's.", "work_of_separation_J_per_m2": "The energy to part the interface into two relaxed slabs, with the film still strained.", "shortest_distance_across_A": "The shortest distance between an atom of the substrate and one of the film.", "interface_dipole_eV": "How far joining raises the film's levels against the substrate's, from where a common vacuum level puts them.", "standard_errors": "Rough allowances for tied endings, a field in a slab, charge in r²SCAN's bands or a semimetal's gap on the k-mesh. They aren't statistical, and leave out the method's own error."}, "search": ["the learned potential PET-MAD, with D3's dispersion, relaxed 32 placings, and has a work of separation of 1.86 J/m² for this one", "ScAl₃C₃(0001) is made neutral by a partly filled outer plane, and ends, before relaxing and in 2 cells of its face, in Sc, C₂ at 1.5 Å, Al₂ at 2.2 Å", "Ba₅Ta₄O₁₅ ends, before relaxing and in one cell of its face, in Ba, O₃ at 0.5 Å, Ta at 1.4 Å, BaO₃ at 2.8 Å"], "other_endings": [], "bonding": "shortest distance across 2.08 Å (O–Sc, the film's atom first); contacts within 1.17 times their covalent radii and 0.7 Å of both atoms' shortest: O–Sc 8.6 per nm² at 2.08–2.33 Å, Ba–C 8.6 per nm² at 2.75–3.12 Å, Ba–Sc 1.7 per nm² at 2.90 Å, Ba–Al 5.2 per nm² at 3.13–3.40 Å", "structure": {"cell_A": [[-5.014, -2.895, 0.0], [5.014, -8.684, 0.0], [0.0, 0.0, 61.44]], "symbols": "Sc C C Al Al Al C Al C Al Al C C Sc Sc C C Al Al Al C Al C Al Al C C Sc Sc C C Al Al Al C Al C Al Al C C Sc Sc C C Al Al Al C Al C Al Al C C Sc Sc C C Al Al Al C Al C Al Al C C Sc Sc C C Al Al Al C Al C Al Al C C Sc Sc C C Al Al Al C Al C Al Al C C Sc Sc C C Al Al Al C Al C Al Al C C Sc Sc C C Al Al Al C Al C Al Al C C Sc Ba O O O Ta Ba O O O Ta Ba O O O Ta O O O Ba Ta O O O Ba Ba O O O Ta Ba O O O Ta Ba O O O Ta O O O Ba Ta O O O Ba Ba O O O Ta Ba O O O Ta Ba O O O Ta O O O Ba Ta O O O Ba Ba O O O Ta Ba O O O Ta Ba O O O Ta O O O Ba Ta O O O Ba", "substrate_atoms": 126, "positions_from_the_learned_potential_A": [[-1.55, -8.61, 6.91], [1.76, -4.77, 7.95], [-0.09, -7.77, 8.16], [-0.1, -3.92, 8.56], [-1.58, -6.7, 8.8], [1.66, -4.83, 10.67], [0.0, -3.86, 10.67], [0.0, -7.72, 10.72], [-1.68, -6.76, 10.77], [0.0, -3.86, 12.73], [-1.67, -6.75, 12.73], [1.67, -4.82, 13.44], [0.0, -7.72, 13.44], [3.34, -5.79, 14.9], [0.0, -5.79, 14.9], [0.0, -3.86, 16.36], [-1.67, -6.75, 16.36], [1.67, -4.82, 17.06], [0.0, -7.72, 17.06], [0.0, -3.86, 19.07], [1.67, -4.82, 19.07], [-1.67, -6.75, 19.07], [0.0, -7.72, 19.07], [1.67, -4.82, 21.08], [0.0, -7.72, 21.08], [0.0, -3.86, 21.79], [-1.67, -6.75, 21.79], [3.34, -5.79, 23.24], [0.0, -5.79, 23.24], [1.67, -4.82, 24.7], [0.0, -7.72, 24.7], [0.0, -3.86, 25.41], [-1.67, -6.75, 25.41], [1.7, -4.82, 27.49], [0.02, -3.85, 27.38], [0.01, -7.72, 27.37], [-1.64, -6.74, 27.42], [0.11, -3.73, 29.35], [-1.64, -6.75, 29.47], [1.68, -4.8, 29.95], [0.08, -7.61, 30.28], [0.28, -5.49, 31.35], [-3.22, -5.72, 6.91], [0.09, -1.88, 7.95], [-1.76, -4.87, 8.16], [-1.77, -1.02, 8.56], [-3.25, -3.8, 8.8], [-0.01, -1.94, 10.67], [-1.67, -0.97, 10.67], [-1.67, -4.82, 10.72], [-3.35, -3.87, 10.77], [-1.67, -0.96, 12.73], [-3.34, -3.86, 12.73], [0.0, -1.93, 13.44], [-1.67, -4.82, 13.44], [1.67, -2.89, 14.9], [-1.67, -2.89, 14.9], [-1.67, -0.96, 16.36], [-3.34, -3.86, 16.36], [0.0, -1.93, 17.06], [-1.67, -4.82, 17.06], [-1.67, -0.96, 19.07], [0.0, -1.93, 19.07], [-3.34, -3.86, 19.07], [-1.67, -4.82, 19.07], [0.0, -1.93, 21.08], [-1.67, -4.82, 21.08], [-1.67, -0.96, 21.79], [-3.34, -3.86, 21.79], [1.67, -2.89, 23.24], [-1.67, -2.89, 23.24], [0.0, -1.93, 24.7], [-1.67, -4.82, 24.7], [-1.67, -0.96, 25.41], [-3.34, -3.86, 25.41], [-0.01, -1.93, 27.29], [-1.69, -0.99, 27.4], [-1.66, -4.81, 27.61], [-3.36, -3.87, 27.45], [-1.6, -1.0, 29.39], [-3.47, -3.97, 29.51], [-0.11, -1.98, 30.18], [-1.57, -4.78, 30.0], [-1.69, -3.05, 31.35], [0.12, -11.51, 6.91], [3.44, -7.67, 7.95], [1.58, -10.66, 8.16], [1.57, -6.81, 8.56], [0.09, -9.59, 8.8], [3.33, -7.73, 10.67], [1.67, -6.76, 10.67], [-3.34, -1.93, 10.72], [-0.01, -9.65, 10.77], [1.67, -6.75, 12.73], [0.0, -9.65, 12.73], [3.34, -7.72, 13.44], [1.67, -10.61, 13.44], [0.0, 0.0, 14.9], [1.67, -8.68, 14.9], [1.67, -6.75, 16.36], [0.0, -9.65, 16.36], [3.34, -7.72, 17.06], [1.67, -10.61, 17.06], [1.67, -6.75, 19.07], [3.34, -7.72, 19.07], [0.0, -9.65, 19.07], [1.67, -10.61, 19.07], [3.34, -7.72, 21.08], [1.67, -10.61, 21.08], [1.67, -6.75, 21.79], [0.0, -9.65, 21.79], [0.0, 0.0, 23.24], [1.67, -8.68, 23.24], [3.34, -7.72, 24.7], [1.67, -10.61, 24.7], [1.67, -6.75, 25.41], [0.0, -9.65, 25.41], [3.33, -7.74, 27.51], [1.67, -6.75, 27.4], [1.64, -10.63, 27.62], [-0.02, -9.64, 27.47], [1.74, -6.71, 29.39], [-0.14, -9.65, 29.55], [3.25, -7.8, 30.0], [1.67, -10.61, 30.1], [1.7, -8.67, 31.27], [0.94, -9.89, 54.53], [3.42, -8.4, 54.22], [-4.05, -4.11, 54.22], [-1.62, -2.68, 54.22], [-2.42, -4.1, 53.38], [-0.75, -1.2, 52.21], [-3.27, -2.62, 51.91], [-0.71, -9.89, 51.91], [1.74, -8.47, 51.91], [0.92, -9.89, 50.86], [-2.42, -4.1, 49.64], [2.6, -9.89, 49.64], [0.09, -11.34, 49.64], [0.09, -8.44, 49.64], [-0.75, -1.2, 48.42], [3.44, -8.45, 47.39], [-4.12, -4.1, 47.38], [-1.56, -2.64, 47.39], [0.92, -9.89, 47.14], [-2.42, -4.1, 45.94], [-3.23, -2.67, 45.09], [-0.79, -9.9, 45.07], [1.8, -8.42, 45.08], [-0.75, -1.2, 44.55], [0.93, -9.89, 42.94], [3.41, -8.42, 42.41], [-4.04, -4.09, 42.42], [-1.62, -2.67, 42.41], [-2.41, -4.1, 41.55], [-0.74, -1.2, 40.36], [-3.26, -2.64, 40.1], [-0.72, -9.89, 40.11], [1.74, -8.45, 40.11], [0.93, -9.89, 39.08], [-2.42, -4.1, 37.85], [2.6, -9.89, 37.85], [0.09, -11.34, 37.85], [0.09, -8.44, 37.85], [-0.72, -1.2, 36.66], [3.45, -8.43, 35.63], [-4.06, -4.01, 35.61], [-1.5, -2.68, 35.61], [0.96, -9.92, 35.38], [-2.32, -4.16, 34.22], [-2.84, -2.66, 33.2], [-0.86, -9.6, 33.45], [2.08, -8.59, 33.29], [-0.15, -0.33, 32.4], [0.94, -4.1, 54.53], [-1.59, -5.5, 54.22], [0.96, -7.0, 54.22], [-1.62, -8.47, 54.22], [2.6, -6.99, 53.38], [-0.75, -6.99, 52.21], [1.74, -5.51, 51.91], [-0.71, -4.1, 51.91], [-3.27, -5.58, 51.91], [0.92, -4.1, 50.86], [2.6, -6.99, 49.64], [-2.42, -6.99, 49.64], [0.09, -5.55, 49.64], [0.09, -2.65, 49.64], [-0.75, -6.99, 48.42], [-1.57, -5.56, 47.39], [0.9, -7.0, 47.38], [-1.56, -8.43, 47.39], [0.92, -4.1, 47.14], [2.6, -6.99, 45.94], [1.78, -5.56, 45.09], [-0.79, -4.11, 45.07], [-3.22, -5.53, 45.08], [-0.75, -6.99, 44.55], [0.93, -4.1, 42.94], [-1.6, -5.53, 42.41], [0.97, -6.98, 42.42], [-1.62, -8.46, 42.41], [2.6, -6.99, 41.55], [-0.74, -6.99, 40.36], [1.75, -5.54, 40.1], [-0.72, -4.1, 40.11], [-3.27, -5.56, 40.11], [0.93, -4.1, 39.08], [2.6, -6.99, 37.85], [-2.42, -6.99, 37.85], [0.09, -5.55, 37.85], [0.09, -2.65, 37.85], [-0.76, -7.02, 36.68], [-1.52, -5.55, 35.57], [0.92, -7.08, 35.63], [-1.71, -8.37, 35.62], [0.89, -4.11, 35.4], [2.52, -7.08, 34.27], [1.47, -5.9, 33.18], [-0.87, -4.4, 33.0], [-3.41, -5.42, 33.44], [-1.65, -7.26, 32.59]], "relaxed_positions_A": [[-1.55, -8.61, 6.91], [1.76, -4.77, 7.95], [-0.09, -7.77, 8.16], [-0.1, -3.92, 8.56], [-1.58, -6.7, 8.8], [1.66, -4.83, 10.67], [0.0, -3.86, 10.67], [0.0, -7.72, 10.72], [-1.68, -6.76, 10.77], [0.0, -3.86, 12.73], [-1.67, -6.75, 12.73], [1.67, -4.82, 13.44], [0.0, -7.72, 13.44], [3.34, -5.79, 14.9], [0.0, -5.79, 14.9], [0.0, -3.86, 16.36], [-1.67, -6.75, 16.36], [1.67, -4.82, 17.06], [0.0, -7.72, 17.06], [0.0, -3.86, 19.07], [1.67, -4.82, 19.07], [-1.67, -6.75, 19.07], [0.0, -7.72, 19.07], [1.67, -4.82, 21.08], [0.0, -7.72, 21.08], [0.0, -3.86, 21.79], [-1.67, -6.75, 21.79], [3.34, -5.79, 23.24], [0.0, -5.79, 23.24], [1.67, -4.82, 24.7], [0.0, -7.72, 24.7], [0.0, -3.86, 25.41], [-1.67, -6.75, 25.41], [1.69, -4.82, 27.45], [0.02, -3.85, 27.38], [0.01, -7.72, 27.37], [-1.64, -6.74, 27.42], [0.11, -3.74, 29.36], [-1.65, -6.75, 29.45], [1.69, -4.8, 30.0], [0.07, -7.61, 30.27], [0.27, -5.52, 31.35], [-3.22, -5.72, 6.91], [0.09, -1.88, 7.95], [-1.76, -4.87, 8.16], [-1.77, -1.02, 8.56], [-3.25, -3.8, 8.8], [-0.01, -1.94, 10.67], [-1.67, -0.97, 10.67], [-1.67, -4.82, 10.72], [-3.35, -3.87, 10.77], [-1.67, -0.96, 12.73], [-3.34, -3.86, 12.73], [0.0, -1.93, 13.44], [-1.67, -4.82, 13.44], [1.67, -2.89, 14.9], [-1.67, -2.89, 14.9], [-1.67, -0.96, 16.36], [-3.34, -3.86, 16.36], [0.0, -1.93, 17.06], [-1.67, -4.82, 17.06], [-1.67, -0.96, 19.07], [0.0, -1.93, 19.07], [-3.34, -3.86, 19.07], [-1.67, -4.82, 19.07], [0.0, -1.93, 21.08], [-1.67, -4.82, 21.08], [-1.67, -0.96, 21.79], [-3.34, -3.86, 21.79], [1.67, -2.89, 23.24], [-1.67, -2.89, 23.24], [0.0, -1.93, 24.7], [-1.67, -4.82, 24.7], [-1.67, -0.96, 25.41], [-3.34, -3.86, 25.41], [-0.01, -1.93, 27.29], [-1.68, -0.98, 27.4], [-1.66, -4.81, 27.56], [-3.36, -3.87, 27.45], [-1.61, -0.99, 29.4], [-3.47, -3.96, 29.51], [-0.1, -1.99, 30.19], [-1.58, -4.79, 30.05], [-1.68, -3.06, 31.34], [0.12, -11.51, 6.91], [3.44, -7.67, 7.95], [1.58, -10.66, 8.16], [1.57, -6.81, 8.56], [0.09, -9.59, 8.8], [3.33, -7.73, 10.67], [1.67, -6.76, 10.67], [-3.34, -1.93, 10.72], [-0.01, -9.65, 10.77], [1.67, -6.75, 12.73], [0.0, -9.65, 12.73], [3.34, -7.72, 13.44], [1.67, -10.61, 13.44], [0.0, 0.0, 14.9], [1.67, -8.68, 14.9], [1.67, -6.75, 16.36], [0.0, -9.65, 16.36], [3.34, -7.72, 17.06], [1.67, -10.61, 17.06], [1.67, -6.75, 19.07], [3.34, -7.72, 19.07], [0.0, -9.65, 19.07], [1.67, -10.61, 19.07], [3.34, -7.72, 21.08], [1.67, -10.61, 21.08], [1.67, -6.75, 21.79], [0.0, -9.65, 21.79], [0.0, 0.0, 23.24], [1.67, -8.68, 23.24], [3.34, -7.72, 24.7], [1.67, -10.61, 24.7], [1.67, -6.75, 25.41], [0.0, -9.65, 25.41], [3.34, -7.74, 27.45], [1.68, -6.75, 27.4], [1.65, -10.62, 27.55], [-0.01, -9.64, 27.47], [1.75, -6.71, 29.4], [-0.13, -9.67, 29.54], [3.26, -7.8, 30.08], [1.67, -10.62, 30.16], [1.68, -8.66, 31.29], [0.92, -9.89, 54.58], [3.41, -8.4, 54.27], [-4.06, -4.11, 54.27], [-1.63, -2.68, 54.27], [-2.43, -4.1, 53.42], [-0.76, -1.2, 52.26], [-3.28, -2.62, 51.96], [-0.72, -9.89, 51.96], [1.73, -8.48, 51.96], [0.91, -9.89, 50.91], [-2.43, -4.1, 49.69], [2.58, -9.89, 49.69], [0.08, -11.34, 49.69], [0.08, -8.44, 49.69], [-0.76, -1.21, 48.47], [3.43, -8.45, 47.44], [-4.13, -4.11, 47.43], [-1.58, -2.64, 47.44], [0.91, -9.89, 47.19], [-2.43, -4.1, 45.99], [-3.24, -2.67, 45.13], [-0.8, -9.9, 45.12], [1.78, -8.42, 45.13], [-0.76, -1.2, 44.6], [0.92, -9.89, 42.99], [3.4, -8.42, 42.46], [-4.06, -4.09, 42.47], [-1.63, -2.67, 42.46], [-2.43, -4.1, 41.6], [-0.76, -1.21, 40.4], [-3.27, -2.64, 40.15], [-0.73, -9.89, 40.16], [1.73, -8.46, 40.16], [0.92, -9.89, 39.12], [-2.43, -4.1, 37.9], [2.58, -9.89, 37.9], [0.08, -11.34, 37.9], [0.08, -8.44, 37.9], [-0.73, -1.21, 36.67], [3.43, -8.43, 35.68], [-4.08, -4.01, 35.67], [-1.51, -2.68, 35.65], [0.95, -9.93, 35.4], [-2.33, -4.16, 34.23], [-2.85, -2.65, 33.25], [-0.87, -9.58, 33.5], [2.11, -8.6, 33.32], [-0.15, -0.3, 32.36], [0.92, -4.1, 54.58], [-1.6, -5.51, 54.27], [0.95, -7.0, 54.27], [-1.63, -8.47, 54.27], [2.58, -6.99, 53.42], [-0.76, -6.99, 52.26], [1.73, -5.52, 51.96], [-0.72, -4.1, 51.96], [-3.28, -5.58, 51.96], [0.91, -4.1, 50.91], [2.58, -6.99, 49.69], [-2.43, -7.0, 49.69], [0.08, -5.55, 49.69], [0.08, -2.65, 49.69], [-0.76, -6.99, 48.47], [-1.58, -5.56, 47.44], [0.88, -7.0, 47.43], [-1.58, -8.43, 47.44], [0.91, -4.1, 47.19], [2.58, -6.99, 45.99], [1.77, -5.56, 45.13], [-0.8, -4.11, 45.12], [-3.23, -5.53, 45.13], [-0.76, -6.99, 44.6], [0.92, -4.1, 42.99], [-1.61, -5.53, 42.46], [0.96, -6.99, 42.47], [-1.63, -8.46, 42.46], [2.59, -7.0, 41.6], [-0.76, -7.0, 40.4], [1.74, -5.54, 40.15], [-0.73, -4.1, 40.16], [-3.28, -5.56, 40.16], [0.92, -4.1, 39.12], [2.58, -6.99, 37.9], [-2.43, -7.0, 37.9], [0.08, -5.55, 37.9], [0.08, -2.65, 37.9], [-0.77, -7.03, 36.69], [-1.54, -5.54, 35.63], [0.91, -7.08, 35.68], [-1.72, -8.37, 35.68], [0.88, -4.11, 35.41], [2.51, -7.08, 34.29], [1.43, -5.92, 33.23], [-0.87, -4.42, 33.05], [-3.45, -5.4, 33.48], [-1.73, -7.25, 32.53]], "largest_force_eV_per_A": 0.036}, "notes_on_the_results": {"warnings": ["ScAl₃C₃'s bare levels, and so the dipole, are those of its partly filled plane, and may be far from a real surface's. So may the line-up, where the crystals hardly bond.", "In r²SCAN's narrower gaps the two crystals' bands overlap, so charge that passes between them may make the offsets too small."]}, "run_times": ["structure search with the learned potential PET-MAD and D3 (222 atoms): 729 s on 16 vCPUs (AMD EPYC).", "r²SCAN+rVV10 potentials and edges of a bulk crystal in our DFT code, 2 runs (14 to 24 atoms): 6 to 11 s each on 16 vCPUs (AMD EPYC, Intel Xeon).", "HSE06 band edges of a bulk crystal in our DFT code (14 atoms): 7 s on 16 vCPUs (AMD EPYC).", "HSE06 band edges of a bulk crystal in our DFT code (24 atoms): 8 s on 60 vCPUs (AMD EPYC).", "r²SCAN+rVV10 relaxation of a slab in our DFT code, 2 runs (126 to 222 atoms): 840 to 3,492 s each on 16 vCPUs (AMD EPYC, Intel Xeon).", "r²SCAN+rVV10 single point of a slab in our DFT code, 2 runs (126 to 222 atoms): 180 to 917 s each on 16 vCPUs (AMD EPYC, Intel Xeon).", "r²SCAN+rVV10 relaxation of a slab in our DFT code (96 atoms): 87 s on 16 vCPUs (AMD EPYC).", "r²SCAN+rVV10 single point of a slab in our DFT code (96 atoms): 98 s on 16 vCPUs (Intel Xeon)."]}